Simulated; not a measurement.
{"formula": "RhCl4F6", "space_group": "P2_1/c", "property": "Bader charges", "method": {"name": "r²SCAN+rVV10, with Bader's analysis of the density", "program": "our DFT code", "known_error": "In our tests on over 100 crystals, our DFT code's and VASP's mean charges of an element differed by 0.01 e in the median, and by about 0.3 e at most, in perchlorates, where our DFT code's match a calculation with all the electrons."}, "notes": ["Sites are numbered by element in the order of the structure's list, and are given only where an element's atoms differ by 0.05 e or more.", "A Bader charge is not an oxidation state: in a salt it's usually smaller, and in an alloy it also counts how the atoms share the space.", "Our own script averages the atoms' charges, and gives any maximum of the density on a bond between two like atoms of a non-metal or metalloid to those atoms.", "The remaining notes are on the crystal's structure and ground state.", "Without a U, the gap in r²SCAN+rVV10 of a compound with moments on an open d shell can be several times too narrow.", "r²SCAN+rVV10 can choose the wrong magnetic order, or give one to a crystal that really has none."], "caution": "The crystal's structure or ground state is in some doubt; see the notes after the results.", "values": {"mean_charges_e": {"Rh": 2.27, "Cl": 0.22, "F": -0.53}, "charges_of_unlike_sites_e": {"F1": -0.54, "F2": -0.55, "F3": -0.49}, "mean_basin_volumes_Å3": {"Rh": 9.5, "Cl": 22.8, "F": 13.9}}, "structure": {"cell": {"a": 4.941, "b": 10.268, "c": 7.254, "beta": 87.49}, "sites": [["Rh", "2a", 0, 0, 0], ["Cl", "4e", 0.2495, 0.1276, 0.4513], ["Cl", "4e", 0.4616, 0.6451, 0.8741], ["F", "4e", 0.1143, 0.6444, 0.638], ["F", "4e", 0.1412, 0.5786, 0.2807], ["F", "4e", 0.3179, 0.0865, 0.0329]], "relaxed_in": "r²SCAN+rVV10", "starting_structure": "a guess, made by putting other elements into another crystal's structure, and relaxing or resizing it with learned potentials"}, "ground_state": {"method": "r²SCAN+rVV10", "program": "our DFT code", "energy_above_hull_meV_per_atom": 0, "magnetic_order": "antiferromagnetic"}, "notes_on_the_results": {"notes": ["The remaining notes are on the crystal's structure and ground state.", "The ground state leaves out spin–orbit coupling, which is strong on Rh, and can change or remove the moments, and with them the order and any gap."]}, "run_times": {"this_property": ["Our DFT code, r²SCAN+rVV10 single point with Bader charges (44 atoms, 120 k-points, spin-polarised): 8.0 min on 16 vCPUs (Intel Xeon)."]}}